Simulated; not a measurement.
{"material": "P2₁/c HfO₂(11-1) on C2/m HgCdO₂(100)", "family": "junctions of semiconductors and insulators", "design": {"substrate": "HgCdO2", "film": "HfO2", "fit": 1}, "method": "One abrupt interface between two stoichiometric slabs in vacuum, at 0 K, with the film strained to the substrate. Indices are on the axes of each space group's standard setting. Each crystal was relaxed beforehand in r²SCAN+rVV10 in VASP. The learned potential PET-MAD ranked its faces and endings, and with D3 chose the arrangement, and but for magnetic metals and some other magnets set the film's thinning and inner displacements and each slab's far face, which DFT holds as they are. r²SCAN+rVV10 in our DFT code (PAW, 480 eV, dipole correction) relaxed up to 6 Å on each side of the interface, and the same atoms of each slab alone, for up to three pairs of endings. The values are those of the pair with the highest work of separation less the cost of its two cuts, which is the potential's less what the bare slabs gain in DFT. Band edges are those of the unstrained bulk crystals in HSE06, plus any spin–orbit shift from r²SCAN in VASP, lined up by the atoms' potentials in each slab's middle, and followed to the interface along any field there.", "check_against_measurements": {"summary": "The valence offsets were compared with published measurements on 103 pairs, whatever face was measured, and the conduction offsets on 40, many of them derived from measured gaps. They were 0.91 and 0.93 eV off (root mean square). Half of the valence offsets were within 0.38 eV, but 19 missed by over 1 eV, and the worst by 3.9 eV. Sorted afterwards, those with a face that is said to be made neutral by a partly filled plane, or with a warning of a field, did no better than predicting no change, and those with a gap of over 6 eV were about 1.2 eV off. The work and the dipole are unchecked. About a fifth of the library was added after this comparison: most of its magnets, ordered alloys and semimetals, every crystal of over 24 atoms, and those with Pr, Nd or a noble gas.", "properties": {"valence offset": {"bar": "missed, with a mean error in a change of 0.92 eV, against a bar of 0.35 and 1.76 for predicting no change", "least_change_taken_as_resolved": "0.95 eV"}, "conduction offset": {"bar": "missed, with a mean error in a change of 0.70 eV, against a bar of 0.35 and 1.42 for predicting no change", "least_change_taken_as_resolved": "0.95 eV"}}}, "known_limit": "Our DFT code often warns that a k-mesh, which is shifted off Γ, lacks the crystal's symmetry. For 107 bulk crystals with that warning, the HSE06 gaps were within 0.1 eV of VASP's. Its effect on the slabs is untested.", "warnings": ["Nothing tests how far the two crystals would react in time, or whether this interface could be grown. Other faces, endings or oxygen contents can give very different values."], "caution": "Some of these results are doubtful; see the notes after them.", "substrate": {"formula": "HgCdO2", "space_group": "C2/m", "lattice_lengths_A": [6.019, 3.463, 6.466], "face": "(100)", "cells_in_the_ending": 1, "outer_planes_before_relaxing": "O, HgCd at 0.7 Å, O at 1.4 Å, O at 2.9 Å", "on_the_relaxed_bare_face": "each element's outermost atom lies at a depth of 0.0 Å for O, 0.5 Å for Hg and 0.6 Å for Cd", "hse06_gap_eV": 1.85, "r2scan_rvv10_gap_without_spin_orbit_coupling_eV": 0.79, "spin_orbit_coupling_included": true, "bare_ionisation_energy_eV": 6.46, "bare_electron_affinity_eV": 4.61}, "film": {"formula": "HfO2", "space_group": "P2_1/c", "lattice_lengths_A": [5.093, 5.17, 5.267], "face": "(11-1)", "cells_in_the_ending": 1, "outer_planes_before_relaxing": "O, O₂ at 0.5 Å, Hf₂O at 1.0 Å, Hf₂O at 1.4 Å", "on_the_relaxed_bare_face": "each element's outermost atom lies at a depth of 0.0 Å for O and 0.9 Å for Hf", "note": "The lattice lengths are the unstrained crystal's, and the bare levels the strained film's.", "hse06_gap_eV": 5.67, "r2scan_rvv10_gap_without_spin_orbit_coupling_eV": 4.57, "spin_orbit_coupling_included": true, "bare_ionisation_energy_eV": 7.89, "bare_electron_affinity_eV": 2.22}, "fit": "1 cell of HfO₂(11-1) on 2 of HgCdO₂(100), with [101] along [010], in 44.8 Å² and 136 atoms; the film is strained by +3.6% and −0.9% in the plane and −0.8% along its normal", "values": {"valence_offset_eV": -0.38, "conduction_offset_eV": 3.43, "work_of_separation_J_per_m2": 1.48, "shortest_distance_across_A": 2.12, "interface_dipole_eV": 1.05, "alignment": "straddling (type I), with the lower conduction edge in HgCdO₂ and the higher valence edge in HgCdO₂"}, "standard_errors": {}, "definitions": {"valence_offset_eV": "The film's valence edge less the substrate's.", "conduction_offset_eV": "The film's conduction edge less the substrate's.", "work_of_separation_J_per_m2": "The energy to part the interface into two relaxed slabs, with the film still strained.", "shortest_distance_across_A": "The shortest distance between an atom of the substrate and one of the film.", "interface_dipole_eV": "How far joining raises the film's levels against the substrate's, from where a common vacuum level puts them."}, "search": ["the learned potential PET-MAD, with D3's dispersion, relaxed 32 placings, and has a work of separation of 1.45 J/m² for this one", "HgCdO₂ ends, before relaxing and in one cell of its face, in O, HgCd at 0.7 Å, O at 1.4 Å, O at 2.9 Å", "HfO₂ ends, before relaxing and in one cell of its face, in O, O₂ at 0.5 Å, Hf₂O at 1.0 Å, Hf₂O at 1.4 Å"], "other_endings": [], "bonding": "shortest distance across 2.12 Å (Hf–O, the film's atom first); contacts within 1.17 times their covalent radii and 0.7 Å of both atoms' shortest: Hf–O 4.5 per nm² at 2.12–2.13 Å, O–Cd 4.5 per nm² at 2.20–2.36 Å", "structure": {"cell_A": [[-6.927, 0.0, 0.0], [-3.463, -6.466, 0.0], [0.0, 0.0, 56.0]], "symbols": "O Hg Cd O O Hg Cd O O Hg Cd O O Hg Cd O O Hg Cd O O Hg Cd O O Hg Cd O O Hg Cd O O Hg Cd O O Hg Cd O O Hg Cd O O Hg Cd O O Hg Cd O O Hg Cd O O Hg Cd O O Hg Cd O O O O Hf O Hf Hf O Hf O O O O O O Hf O Hf Hf O Hf O O O O O O Hf O Hf Hf O Hf O O O O O O Hf O Hf Hf O Hf O O O O O O Hf O Hf Hf O Hf O O O O O O Hf O Hf Hf O Hf O O O", "substrate_atoms": 64, "positions_from_the_learned_potential_A": [[-5.19, -2.87, 7.6], [-5.19, -0.98, 8.12], [-6.93, -4.1, 8.23], [-5.2, -5.54, 8.68], [-6.93, -3.75, 10.48], [-6.93, -1.89, 11.09], [-5.2, -5.14, 11.01], [-6.93, -0.02, 11.68], [-5.19, -4.58, 13.25], [-5.19, -2.71, 13.94], [-6.93, -5.94, 13.94], [-5.19, -0.84, 14.62], [-6.93, -5.33, 16.17], [-6.93, -3.46, 16.85], [-5.19, -0.23, 16.85], [-6.93, -1.59, 17.54], [-5.19, -6.08, 19.08], [-5.19, -4.21, 19.77], [-6.93, -0.98, 19.77], [-5.19, -2.34, 20.45], [-6.93, -0.37, 21.99], [-6.93, -4.96, 22.68], [-5.19, -1.73, 22.68], [-6.93, -3.09, 23.36], [-5.19, -1.15, 24.92], [-5.19, -5.77, 25.64], [-6.92, -2.53, 25.55], [-5.19, -3.92, 26.33], [-6.99, -1.99, 27.76], [-2.88, -0.26, 28.61], [-5.28, -3.34, 28.5], [-5.3, -5.29, 29.54], [-1.73, -2.87, 7.6], [-1.73, -0.98, 8.12], [-3.46, -4.1, 8.23], [-8.66, -5.54, 8.68], [-3.46, -3.75, 10.48], [-3.46, -1.89, 11.09], [-8.66, -5.14, 11.01], [-3.46, -0.02, 11.68], [-8.66, -4.58, 13.25], [-1.73, -2.71, 13.94], [-3.46, -5.94, 13.94], [-1.73, -0.84, 14.62], [-3.46, -5.33, 16.17], [-3.46, -3.46, 16.85], [-1.73, -0.23, 16.85], [-3.46, -1.59, 17.54], [-8.66, -6.08, 19.08], [-8.66, -4.21, 19.77], [-3.46, -0.98, 19.77], [-1.73, -2.34, 20.45], [-3.46, -0.37, 21.99], [-3.46, -4.96, 22.68], [-1.73, -1.73, 22.68], [-3.46, -3.09, 23.36], [-1.74, -1.14, 24.93], [-8.66, -5.76, 25.58], [-3.48, -2.52, 25.57], [-8.66, -3.89, 26.21], [-3.56, -1.98, 27.85], [-6.33, -0.29, 28.56], [-1.76, -3.23, 28.37], [-8.95, -5.13, 29.31], [-1.11, -0.88, 48.4], [-4.94, -0.06, 47.94], [-2.92, -3.26, 47.86], [-2.86, -1.05, 47.51], [-6.19, -5.44, 47.37], [-8.2, -4.61, 47.25], [-4.79, -3.93, 46.98], [-6.71, -3.06, 47.37], [-6.6, -1.01, 47.02], [-3.35, -5.37, 46.46], [-4.58, -1.99, 46.3], [-1.64, -1.29, 45.95], [-8.03, -4.84, 45.29], [-5.12, -4.18, 44.92], [-6.36, -0.83, 44.74], [-3.1, -5.14, 44.37], [-2.89, -3.11, 44.17], [-4.83, -2.15, 44.16], [-1.5, -1.58, 43.97], [-3.44, -0.63, 43.93], [-6.69, -5.1, 43.72], [-6.91, -2.94, 43.37], [-4.67, -6.04, 43.23], [-8.66, -5.29, 42.84], [-4.69, -2.54, 42.15], [-1.76, -1.78, 41.77], [-6.44, -4.9, 41.61], [-6.66, -2.73, 41.26], [-6.44, -0.71, 41.09], [-4.92, -6.27, 41.02], [-8.52, -5.64, 40.86], [-3.54, -4.73, 40.8], [-3.32, -2.72, 40.62], [-3.54, -0.55, 40.26], [-8.22, -3.66, 40.11], [-5.29, -2.91, 39.73], [-1.31, -0.16, 39.04], [-8.77, -5.87, 38.66], [-3.06, -2.52, 38.5], [-3.28, -0.34, 38.15], [-6.53, -4.8, 37.97], [-8.47, -3.89, 37.91], [-5.15, -3.26, 37.75], [-7.09, -2.35, 37.69], [-6.87, -0.34, 37.51], [-3.63, -4.63, 37.15], [-4.85, -1.28, 37.0], [-1.91, -0.52, 36.62], [-8.33, -4.24, 35.93], [-5.41, -3.49, 35.55], [-6.63, -0.14, 35.4], [-3.37, -4.43, 35.0], [-3.16, -2.42, 34.83], [-5.12, -1.51, 34.83], [-1.78, -0.87, 34.61], [-7.19, -6.44, 34.61], [-7.0, -4.42, 34.35], [-7.2, -2.25, 34.03], [-4.97, -5.34, 33.85], [-8.94, -4.68, 33.47], [-5.01, -1.84, 32.87], [-1.99, -1.07, 32.47], [-6.74, -4.17, 32.22], [-6.97, -2.04, 31.86], [-6.79, -0.04, 31.48], [-5.25, -5.56, 31.63], [-8.79, -4.95, 31.39], [-3.83, -4.05, 31.52], [-3.69, -2.01, 31.41], [-7.25, -6.41, 31.08], [-1.64, -2.87, 30.74], [-5.47, -2.18, 30.38]], "relaxed_positions_A": [[-5.19, -2.87, 7.6], [-5.19, -0.98, 8.12], [-6.93, -4.1, 8.23], [-5.2, -5.54, 8.68], [-6.93, -3.75, 10.48], [-6.93, -1.89, 11.09], [-5.2, -5.14, 11.01], [-6.93, -0.02, 11.68], [-5.19, -4.58, 13.25], [-5.19, -2.71, 13.94], [-6.93, -5.94, 13.94], [-5.19, -0.84, 14.62], [-6.93, -5.33, 16.17], [-6.93, -3.46, 16.85], [-5.19, -0.23, 16.85], [-6.93, -1.59, 17.54], [-5.19, -6.08, 19.08], [-5.19, -4.21, 19.77], [-6.93, -0.98, 19.77], [-5.19, -2.34, 20.45], [-6.93, -0.37, 21.99], [-6.93, -4.96, 22.68], [-5.19, -1.73, 22.68], [-6.93, -3.09, 23.36], [-5.19, -1.16, 24.91], [-5.18, -5.77, 25.64], [-6.92, -2.53, 25.55], [-5.19, -3.92, 26.33], [-7.01, -1.98, 27.74], [-2.88, -0.23, 28.61], [-5.27, -3.32, 28.5], [-5.29, -5.26, 29.52], [-1.73, -2.87, 7.6], [-1.73, -0.98, 8.12], [-3.46, -4.1, 8.23], [-8.66, -5.54, 8.68], [-3.46, -3.75, 10.48], [-3.46, -1.89, 11.09], [-8.66, -5.14, 11.01], [-3.46, -0.02, 11.68], [-8.66, -4.58, 13.25], [-1.73, -2.71, 13.94], [-3.46, -5.94, 13.94], [-1.73, -0.84, 14.62], [-3.46, -5.33, 16.17], [-3.46, -3.46, 16.85], [-1.73, -0.23, 16.85], [-3.46, -1.59, 17.54], [-8.66, -6.08, 19.08], [-8.66, -4.21, 19.77], [-3.46, -0.98, 19.77], [-1.73, -2.34, 20.45], [-3.46, -0.37, 21.99], [-3.46, -4.96, 22.68], [-1.73, -1.73, 22.68], [-3.46, -3.09, 23.36], [-1.74, -1.14, 24.91], [-8.66, -5.77, 25.59], [-3.48, -2.52, 25.58], [-8.67, -3.89, 26.2], [-3.57, -1.94, 27.82], [-6.32, -0.29, 28.56], [-1.77, -3.2, 28.37], [-8.95, -5.11, 29.28], [-1.1, -0.86, 48.37], [-4.94, -0.04, 47.92], [-2.91, -3.24, 47.83], [-2.86, -1.03, 47.48], [-6.18, -5.42, 47.34], [-8.19, -4.59, 47.22], [-4.78, -3.91, 46.95], [-6.7, -3.03, 47.34], [-6.6, -0.99, 46.99], [-3.34, -5.35, 46.43], [-4.57, -1.97, 46.27], [-1.63, -1.27, 45.92], [-8.03, -4.82, 45.26], [-5.12, -4.15, 44.89], [-6.35, -0.81, 44.71], [-3.09, -5.12, 44.34], [-2.89, -3.09, 44.14], [-4.83, -2.13, 44.13], [-1.49, -1.56, 43.94], [-3.44, -0.61, 43.9], [-6.68, -5.08, 43.69], [-6.9, -2.92, 43.34], [-4.67, -6.02, 43.2], [-8.66, -5.27, 42.81], [-4.68, -2.52, 42.12], [-1.75, -1.76, 41.74], [-6.43, -4.88, 41.58], [-6.65, -2.71, 41.23], [-6.44, -0.69, 41.06], [-4.91, -6.25, 40.99], [-8.52, -5.62, 40.83], [-3.53, -4.71, 40.77], [-3.31, -2.7, 40.59], [-3.54, -0.53, 40.24], [-8.22, -3.64, 40.08], [-5.28, -2.89, 39.7], [-1.31, -0.14, 39.01], [-8.77, -5.85, 38.63], [-3.06, -2.5, 38.47], [-3.27, -0.32, 38.12], [-6.53, -4.78, 37.94], [-8.46, -3.87, 37.88], [-5.14, -3.24, 37.72], [-7.08, -2.33, 37.66], [-6.87, -0.31, 37.48], [-3.62, -4.61, 37.12], [-4.84, -1.26, 36.97], [-1.91, -0.5, 36.59], [-8.32, -4.22, 35.9], [-5.4, -3.47, 35.52], [-6.63, -0.11, 35.36], [-3.37, -4.41, 34.98], [-3.15, -2.4, 34.81], [-5.11, -1.48, 34.82], [-1.78, -0.85, 34.6], [-7.19, -6.41, 34.56], [-6.99, -4.4, 34.34], [-7.2, -2.23, 34.01], [-4.96, -5.32, 33.82], [-8.95, -4.64, 33.44], [-5.0, -1.85, 32.85], [-1.98, -1.07, 32.44], [-6.74, -4.15, 32.2], [-6.96, -2.02, 31.85], [-6.77, -0.01, 31.49], [-5.24, -5.54, 31.63], [-8.78, -4.93, 31.39], [-3.82, -4.03, 31.47], [-3.68, -2.0, 31.41], [-7.24, -6.39, 31.05], [-1.63, -2.85, 30.7], [-5.47, -2.14, 30.35]], "largest_force_eV_per_A": 0.021}, "notes_on_the_results": {"warnings": ["The joined cell has rearranged, moving an atom of O in HgCdO₂ by 1.8 Å, and another search could end elsewhere."]}, "run_times": ["structure search with the learned potential PET-MAD and D3 (136 atoms): 446 s on 16 vCPUs (AMD EPYC).", "r²SCAN+rVV10 potentials and edges of a bulk crystal in our DFT code, 2 runs (4 to 12 atoms): 4 to 13 s each on 16 vCPUs (AMD EPYC).", "HSE06 band edges of a bulk crystal in our DFT code, 2 runs (4 to 12 atoms): 6 to 9 s each on 16 vCPUs (AMD EPYC).", "r²SCAN+rVV10 relaxation of a slab in our DFT code, 3 runs (64 to 136 atoms): 117 to 954 s each on 16 vCPUs (Intel Xeon).", "r²SCAN+rVV10 single point of a slab in our DFT code, 3 runs (64 to 136 atoms): 95 to 344 s each on 16 vCPUs (Intel Xeon)."]}